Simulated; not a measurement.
{"material": "P4₂/mnm PbO₂(101) on Pnna BiNbO₄(100)", "family": "junctions of semiconductors and insulators", "design": {"substrate": "BiNbO4", "film": "PbO2", "fit": 1}, "method": "Our DFT code. r²SCAN+rVV10 with PAW at 480 eV and a dipole correction, on two stoichiometric slabs that meet at one interface, in vacuum. A metal's slab is about 12 Å thick, and another's about 18 to 22 Å, or less in the densest crystals. The learned potential PET-MAD, with D3, thins the strained film, relaxes each slab's far face, and searches the placings of a few stored endings. It moves a magnetic metal, and some other magnets, only as a whole, and those thin as a usual metal does. For up to three pairs of endings, DFT then relaxes up to 6 Å on each side of the interface, with the rest of the film rigid, and the same atoms of each slab alone. The values are those of the pair with the highest work of separation less the cost of its two cuts, which is the potential's less what the bare slabs gain in DFT. Band edges are the unstrained bulk crystals' in HSE06, plus spin–orbit shifts from r²SCAN in VASP where an element is as heavy as Cu (in a magnet, only with Se, Br, Te or I). They are lined up by the atoms' potentials in each slab's middle, and followed to the interface along any field there. Where a metal's carriers enter r²SCAN's own bands, they are read just behind the relaxed atoms. The crystals were relaxed once beforehand in VASP's r²SCAN+rVV10, and PET-MAD ranked their faces.", "check_against_measurements": {"summary": "The valence offsets were compared with published measurements on 103 pairs, whatever face was measured, and the conduction offsets on 40, many of them derived from measured gaps. They were 0.91 and 0.93 eV off (root mean square). Half of the valence offsets were within 0.38 eV, but 19 missed by over 1 eV, and the worst by 3.9 eV. Sorted afterwards, those with a face that is said to be made neutral by a partly filled plane, or with a warning of a field, did no better than predicting no change, and those with a gap of over 6 eV were about 1.2 eV off. The work and the dipole are unchecked. About a fifth of the library was added after this comparison: most of its magnets, ordered alloys and semimetals, every crystal of over 24 atoms, and those with Pr, Nd or a noble gas.", "properties": {"valence offset": {"bar": "missed, with a mean error in a change of 0.92 eV, against a bar of 0.35 and 1.76 for predicting no change", "least_change_taken_as_resolved": "0.95 eV"}, "conduction offset": {"bar": "missed, with a mean error in a change of 0.70 eV, against a bar of 0.35 and 1.42 for predicting no change", "least_change_taken_as_resolved": "0.95 eV"}}}, "no_result": "PbO₂ has no gap in HSE06 with spin–orbit coupling.", "run_times": ["r²SCAN+rVV10 potentials and edges of a bulk crystal in our DFT code, 2 runs (6 to 24 atoms): 6 to 19 s each on 16 vCPUs (AMD EPYC, Intel Xeon).", "HSE06 band edges of a bulk crystal in our DFT code (24 atoms): 8 s on 60 vCPUs (AMD EPYC).", "HSE06 band edges of a bulk crystal in our DFT code (6 atoms): 9 s on 16 vCPUs (AMD EPYC).", "structure search with the learned potential PET-MAD and D3 (180 atoms): 695 s on 16 vCPUs (AMD EPYC)."]}